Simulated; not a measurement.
{"property": "how strain changes a point defect's energies", "host": "zinc-blende AlAs", "formula": "AlAs", "defect": "O on a site of As paired with Si on a site of Al", "symbol": "O_As–Si_Al", "method": "Plane-wave PAW DFT, in a supercell of 256 sites with one k-point away from Γ, Gaussian smearing of 0.01 eV and no symmetry, at 0 K and without vibrations, dispersion or spin–orbit coupling. Each charge starts from its own lowest site, structure and spin, which a search of many sites, rebonded shapes and random moves had found in r²SCAN and HSE06, without strain and with an older build. HSE06 relaxed the atoms to 0.005 eV/Å without strain, and to 0.01 at each strain of the series. DD-r²SCAN and r²SCAN each moved the atoms again, without strain. Each method has its own lattice and elastic constants, and its cutoff's middle is 510 eV in HSE06, 570 eV in DD-r²SCAN and 570 eV in r²SCAN. DD-r²SCAN is a dielectric-dependent global hybrid on r²SCAN, whose 12.1% of exact exchange is the inverse of r²SCAN's optical permittivity. G₀W₀ gives only the slope of the host's gap, on r²SCAN's orbitals and lattice and among 6×6×6 k-points. Each relaxed cell was searched for lower electronic states, with an open shell's net spin held. A strained one starts from the unstrained structure and magnetic order, so another form may come lower under strain. Dipoles come from the stress less the perfect supercell's, averaged over the defect's own symmetry. Charged formation energies have Kumagai and Oba's correction, with r²SCAN's static permittivity and its slope in the strain. Their dipoles take the band edge's own slope, in place of the program's estimated offset.", "known_error": "Against measurements, and as a share of their mean size, HSE06 missed the volumes of 12 dopants in Si, Ge, GaAs and diamond by 20% on average, the pressure shifts of 16 levels in Si, Ge, GaAs and InP by 19%, and the traceless dipoles of 6 defects in Si and diamond by 26%, with every clear sign right. Most of those levels' shifts are largely the band's own. No other host was checked, and so no oxide or nitride.", "definitions": "Strain and stress are positive in tension. The conventional cell's a lies along x and its b in the plane of x and y, and tensors are listed as xx, yy, zz, yz, xz and xy. The elastic dipole is minus the formation energy's slope in the strain, with the atoms' chemical potentials fixed. The relaxation volume is that energy's slope in the pressure, where 1 Å³ is 6.24 meV/GPa. It's the crystal's change of volume at a fixed number of sites. An atom's listed neighbours are only its nearest, and may leave out bonds that are over about a tenth longer. A charged defect's values depend on where its electrons go, and have the Fermi level tied to the valence band's top unless they name the conduction band. Where a strain splits either edge, dipoles and slopes take its mean, while the series takes the highest valence state and the lowest conduction one. Under biaxial strain the crystal is a film on the named plane with a free face, and under uniaxial stress a bar along the named direction with free sides, both by linear elasticity. Slopes are for the printed orientation under each equivalent plane or direction. The series takes at each sign the one that lowers the energy most, as if the defect could turn. Each charge is oriented and turned by itself, so the difference of two charges' printed slopes needn't be a level's.", "notes": ["At the charge +2: In the search this pair lay above its separated parts at every Fermi level, so it isn't bound, and would last only while they can't move.", "At a biaxial strain of -2% in HSE06, the charge 0 may have changed its form, as an atom moved 0.59 Å and its energy is 32 meV lower than the stresses account for."], "host_crystal": {"space_group": "F-43m", "a_b_c_Å": {"HSE06": [5.682, 5.682, 5.682], "DD-r²SCAN": [5.667, 5.667, 5.667], "r²SCAN": [5.679, 5.679, 5.679]}, "volume_per_atom_Å3": {"HSE06": 22.94, "DD-r²SCAN": 22.76, "r²SCAN": 22.89}, "bulk_modulus_GPa": {"HSE06": 76, "DD-r²SCAN": 78, "r²SCAN": 76}, "elastic_constants_in_HSE06_GPa": {"C11": 116, "C12": 55, "C44": 57}, "band_gap_eV": {"HSE06": 2.09, "DD-r²SCAN": 2.34, "r²SCAN": 1.81}, "gap_under_pressure_meV_per_GPa": {"HSE06": -20.7, "DD-r²SCAN": -18.4, "r²SCAN": -19.6, "G₀W₀": -13.2}, "dipole_to_add_per_unit_charge_for_the_conduction_band_in_HSE06_eV": [-1.6, -1.6, -1.6, 0.0, 0.0, 0.0]}, "states": [{"charge": 2, "net_spin_μB": 0, "structure_in_HSE06": {"point_group_within_0.04_Å": "m", "in_words": "One Si has 1 O at 1.65 Å and 3 As at 2.38 to 2.48 Å, and lies 0.34 Å from a site of Al, which in the perfect crystal has 4 neighbours at a mean 2.46 Å. One O has 1 Si at 1.65 Å and 1 Al at 1.82 Å, and lies 0.92 Å from a site of As, which in the perfect crystal has 4 neighbours at a mean 2.46 Å. The host's other largest moves are Al by 0.55 Å, Al by 0.55 Å, Al by 0.46 Å and As by 0.32 Å.", "nearest_atoms_Å": ["Si -0.31 0.54 -0.54", "O 0.31 -0.54 0.54", "Al -0.26 -1.76 1.76", "As -1.63 -0.65 -2.13", "As -1.63 2.13 0.65", "As 1.12 1.97 -1.97", "Al 2.97 -2.40 -1.07", "Al 2.96 1.07 2.40"]}, "Bader_charges_and_volumes_in_HSE06": "Si +1.88 e and 11.1 Å³; O -1.70 e and 21.7 Å³; the perfect host's Al +2.07 e and 7.4 Å³; the perfect host's As -2.07 e and 38.5 Å³", "elastic_dipole_eV": {"HSE06": [0.8, -5.3, -5.3, 5.5, 1.1, -1.1], "DD-r²SCAN": [0.6, -5.6, -5.6, 5.5, 1.1, -1.1], "r²SCAN": [0.7, -5.3, -5.3, 5.3, 1.0, -1.0]}, "relaxation_volume_Å3": {"HSE06": -6.9, "DD-r²SCAN": -7.3, "r²SCAN": -6.9}, "relaxation_volume_with_the_Fermi_level_at_the_conduction_band_Å3": {"HSE06": -13.6, "DD-r²SCAN": -13.2, "r²SCAN": -13.2}, "slopes_of_the_formation_energy": {"meV_per_%_of_biaxial_strain": {"(0 0 1), (0 1 0)": {"HSE06": -6, "DD-r²SCAN": -3, "r²SCAN": -5}, "(1 0 0)": {"HSE06": 114, "DD-r²SCAN": 118, "r²SCAN": 112}}, "meV_per_%_of_strain_under_uniaxial_stress": {"[1 1 0], [1 0 -1]": {"HSE06": 8, "DD-r²SCAN": 9, "r²SCAN": 8}, "[1 -1 0], [1 0 1]": {"HSE06": -14, "DD-r²SCAN": -13, "r²SCAN": -13}, "[0 1 1]": {"HSE06": 0, "DD-r²SCAN": 3, "r²SCAN": 2}, "[0 1 -1]": {"HSE06": 112, "DD-r²SCAN": 113, "r²SCAN": 109}}}}, {"charge": 1, "net_spin_μB": 1, "structure_in_HSE06": {"point_group_within_0.04_Å": "3m", "in_words": "One Si has 3 As at 2.37 Å, and lies 0.24 Å from a site of Al, which in the perfect crystal has 4 neighbours at a mean 2.46 Å. One O has 3 Al at 1.91 Å, and lies 0.68 Å from a site of As, which in the perfect crystal has 4 neighbours at a mean 2.46 Å. The host's other largest moves are Al by 0.42 Å, Al by 0.42 Å and Al by 0.42 Å. The largest moments, in μB, are 0.50 on Si.", "nearest_atoms_Å": ["Si -0.98 0.98 -0.98", "O 0.98 -0.98 0.98", "Al -0.46 -1.87 1.87", "Al 1.87 0.46 1.87", "Al 1.87 -1.87 -0.46", "As -2.28 -0.50 -2.28", "As 0.50 2.28 -2.28", "As -2.28 2.28 0.50"]}, "Bader_charges_and_volumes_in_HSE06": "Si +0.94 e and 20.6 Å³; O -1.78 e and 19.5 Å³", "elastic_dipole_eV": {"HSE06": [-11.4, -11.4, -11.4, -6.0, 6.0, -6.0], "DD-r²SCAN": [-11.5, -11.5, -11.5, -6.1, 6.1, -6.1], "r²SCAN": [-11.1, -11.1, -11.1, -5.9, 5.9, -5.9]}, "relaxation_volume_Å3": {"HSE06": -24.1, "DD-r²SCAN": -23.7, "r²SCAN": -23.5}, "relaxation_volume_with_the_Fermi_level_at_the_conduction_band_Å3": {"HSE06": -27.4, "DD-r²SCAN": -26.6, "r²SCAN": -26.7}, "slopes_of_the_formation_energy": {"meV_per_%_of_biaxial_strain": {"(0 0 1), (0 1 0), (1 0 0)": {"HSE06": 119, "DD-r²SCAN": 121, "r²SCAN": 117}}, "meV_per_%_of_strain_under_uniaxial_stress": {"[1 1 0], [1 0 -1], [0 1 1]": {"HSE06": 119, "DD-r²SCAN": 121, "r²SCAN": 117}, "[1 -1 0], [0 1 -1], [1 0 1]": {"HSE06": -3, "DD-r²SCAN": -2, "r²SCAN": -2}}}}, {"charge": 0, "net_spin_μB": 0, "structure_in_HSE06": {"point_group_within_0.04_Å": "3m", "in_words": "One Si has 3 As at 2.44 Å, and lies on a site of Al, which in the perfect crystal has 4 neighbours at a mean 2.46 Å. One O has 3 Al at 1.89 Å, and lies 0.84 Å from a site of As, which in the perfect crystal has 4 neighbours at a mean 2.46 Å. The host's other largest moves are Al by 0.44 Å, Al by 0.44 Å and Al by 0.44 Å.", "nearest_atoms_Å": ["Si -0.91 0.91 -0.91", "O 0.91 -0.91 0.91", "Al -0.61 -1.70 1.70", "Al 1.70 0.61 1.70", "Al 1.70 -1.70 -0.61", "As -2.41 -0.30 -2.41", "As 0.30 2.41 -2.41", "As -2.41 2.41 0.30"]}, "Bader_charges_and_volumes_in_HSE06": "Si +0.69 e and 21.9 Å³; O -1.81 e and 18.2 Å³", "elastic_dipole_eV": {"HSE06": [-12.8, -12.8, -12.8, -6.3, 6.3, -6.3], "DD-r²SCAN": [-12.9, -12.9, -12.9, -6.5, 6.5, -6.5], "r²SCAN": [-12.4, -12.4, -12.4, -6.3, 6.3, -6.3]}, "relaxation_volume_Å3": {"HSE06": -27.2, "DD-r²SCAN": -26.4, "r²SCAN": -26.2}, "slopes_of_the_formation_energy": {"meV_per_%_of_biaxial_strain": {"(0 0 1), (0 1 0), (1 0 0)": {"HSE06": 135, "DD-r²SCAN": 135, "r²SCAN": 130}}, "meV_per_%_of_strain_under_uniaxial_stress": {"[1 1 0], [1 0 -1], [0 1 1]": {"HSE06": 130, "DD-r²SCAN": 132, "r²SCAN": 128}, "[1 -1 0], [0 1 -1], [1 0 1]": {"HSE06": 2, "DD-r²SCAN": 1, "r²SCAN": 0}}}}], "levels": [{"transition": "(+2/+1)", "notes": ["In r²SCAN it lies outside the gap."], "above_the_valence_band_eV": {"HSE06": 0.32, "DD-r²SCAN": 0.27, "r²SCAN": -0.04}, "growth_of_its_distance_from_the_valence_band_meV_per_GPa": {"HSE06": -107, "DD-r²SCAN": -102, "r²SCAN": -104}, "growth_of_its_distance_from_the_conduction_band_meV_per_GPa": {"HSE06": 87, "DD-r²SCAN": 84, "r²SCAN": 84}}, {"transition": "(+1/0)", "above_the_valence_band_eV": {"HSE06": 0.67, "DD-r²SCAN": 0.82, "r²SCAN": 0.5}, "growth_of_its_distance_from_the_valence_band_meV_per_GPa": {"HSE06": -19, "DD-r²SCAN": -17, "r²SCAN": -17}, "growth_of_its_distance_from_the_conduction_band_meV_per_GPa": {"HSE06": -1, "DD-r²SCAN": -2, "r²SCAN": -3}}], "agreement_of_the_methods": "Each of the defect's volumes and slopes has 3 methods. Of the 16 that aren't close to zero, they agree on every sign, and their range is a median 4% of the largest size. They agree on the order of the charges' volumes.", "series_in_HSE06": {"hydrostatic_pressure": {"volume_change_%": [-1.5, 0.0, 1.5], "pressure_GPa": [1.17, 0.0, -1.1], "band_gap_eV": [2.067, 2.091, 2.115], "charge_+2": {"change_in_formation_energy_meV": [-53, 0, 41], "the_same_at_the_conduction_band_meV": [-100, 0, 89], "mean_distance_from_Si_to_its_1_nearest_O_Å": [1.646, 1.645, 1.645], "mean_distance_from_O_to_its_1_nearest_Si_Å": [1.646, 1.645, 1.645]}, "charge_+1": {"change_in_formation_energy_meV": [-175, 0, 165], "the_same_at_the_conduction_band_meV": [-198, 0, 189], "mean_distance_from_Si_to_its_3_nearest_As_Å": [2.357, 2.366, 2.375], "mean_distance_from_O_to_its_3_nearest_Al_Å": [1.901, 1.91, 1.919]}, "charge_0": {"change_in_formation_energy_meV": [-198, 0, 187], "mean_distance_from_Si_to_its_3_nearest_As_Å": [2.428, 2.439, 2.45], "mean_distance_from_O_to_its_3_nearest_Al_Å": [1.878, 1.887, 1.896]}, "(+2/+1)_above_the_valence_band_eV": [0.203, 0.325, 0.449], "(+1/0)_above_the_valence_band_eV": [0.645, 0.668, 0.69]}, "biaxial_strain_on_(0 0 1)_unless_another_is_named": {"strain_%": [-2.0, -1.0, 0.0, 1.0, 2.0], "stress_GPa": [-2.53, -1.23, 0.0, 1.15, 2.24], "volume_change_per_unit_strain": 1.05, "band_gap_eV": [1.917, 2.006, 2.091, 1.98, 1.877], "rise_of_the_valence_top_beyond_its_mean_slope_meV": [78, 36, 0, 64, 128], "what_spin–orbit_coupling_would_add_to_that_rise_meV": [1, 0, 0, -26, -43], "charge_+2": {"plane": ["(1 0 0)", "(1 0 0)", null, "(0 0 1)", "(0 0 1)"], "change_in_formation_energy_meV": [-103, -49, 0, 114, 211], "the_same_at_the_conduction_band_meV": [-451, -218, 0, -107, -216], "mean_distance_from_Si_to_its_1_nearest_O_Å": [1.641, 1.643, 1.645, 1.644, 1.642], "mean_distance_from_O_to_its_1_nearest_Si_Å": [1.641, 1.643, 1.645, 1.644, 1.642]}, "charge_+1": {"change_in_formation_energy_meV": [-191, -90, 0, 177, 340], "the_same_at_the_conduction_band_meV": [-365, -175, 0, 66, 126], "mean_distance_from_Si_to_its_3_nearest_As_Å": [2.354, 2.36, 2.366, 2.373, 2.38], "mean_distance_from_O_to_its_3_nearest_Al_Å": [1.898, 1.904, 1.91, 1.916, 1.923]}, "charge_0": {"change_in_formation_energy_meV": [-423, -152, 0, 125, 234], "mean_distance_from_Si_to_its_3_nearest_As_Å": [2.424, 2.432, 2.439, 2.447, 2.456], "mean_distance_from_O_to_its_3_nearest_Al_Å": [1.872, 1.881, 1.887, 1.893, 1.899]}, "(+2/+1)_above_the_valence_band_eV": [0.237, 0.283, 0.325, 0.387, 0.453], "(+1/0)_above_the_valence_band_eV": [0.436, 0.606, 0.668, 0.615, 0.561]}, "uniaxial_stress_along_[1 1 0]_unless_another_is_named": {"strain_%": [-1.0, 0.0, 1.0], "stress_GPa": [-1.19, 0.0, 1.14], "volume_change_per_unit_strain": 0.51, "band_gap_eV": [2.005, 2.091, 2.03], "rise_of_the_valence_top_beyond_its_mean_slope_meV": [62, 0, 31], "what_spin–orbit_coupling_would_add_to_that_rise_meV": [-24, 0, -2], "charge_+2": {"direction": ["[0 1 -1]", null, "[1 -1 0]"], "change_in_formation_energy_meV": [10, 0, 43], "the_same_at_the_conduction_band_meV": [-161, 0, -79], "mean_distance_from_Si_to_its_1_nearest_O_Å": [1.643, 1.645, 1.645], "mean_distance_from_O_to_its_1_nearest_Si_Å": [1.643, 1.645, 1.645]}, "charge_+1": {"direction": ["[1 1 0]", null, "[1 -1 0]"], "change_in_formation_energy_meV": [-59, 0, 24], "the_same_at_the_conduction_band_meV": [-145, 0, -37], "mean_distance_from_Si_to_its_3_nearest_As_Å": [2.362, 2.366, 2.368], "mean_distance_from_O_to_its_3_nearest_Al_Å": [1.906, 1.91, 1.911]}, "charge_0": {"direction": ["[1 1 0]", null, "[1 -1 0]"], "change_in_formation_energy_meV": [-132, 0, -5], "mean_distance_from_Si_to_its_3_nearest_As_Å": [2.434, 2.439, 2.441], "mean_distance_from_O_to_its_3_nearest_Al_Å": [1.883, 1.887, 1.889]}, "(+2/+1)_above_the_valence_band_eV": [0.255, 0.325, 0.306], "(+1/0)_above_the_valence_band_eV": [0.595, 0.668, 0.639]}}, "run_times": ["HSE06 relaxation and search for lower states of the perfect supercell, in the DFT code (256 atoms): 82 s on one H200.", "HSE06 relaxation and search for lower states, in the DFT code, 4 runs (256 atoms): 92 to 113 s each on one H100.", "HSE06 relaxations and searches for lower states under strain of the perfect supercell, in the DFT code, 5 runs (256 atoms): 155 to 287 s each on one H200.", "HSE06 relaxations and searches for lower states under strain of the perfect supercell, in the DFT code (256 atoms): 311 s on one H100.", "HSE06 relaxations and searches for lower states under strain, in the DFT code, 3 runs (256 atoms): 665 to 733 s each on one H100.", "DD-r²SCAN relaxation and search for lower states of the perfect supercell, in the DFT code (256 atoms): 118 s on one H200.", "DD-r²SCAN relaxation and search for lower states, in the DFT code, 3 runs (256 atoms): 121 to 128 s each on one H100.", "r²SCAN relaxation and search for lower states of the perfect supercell, in the DFT code (256 atoms): 209 s on 32 vCPUs (AMD EPYC).", "r²SCAN relaxation and search for lower states, in the DFT code, 3 runs (256 atoms): 420 to 707 s each on 32 vCPUs (AMD EPYC 9755, Intel Xeon)."]}